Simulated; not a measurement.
{"formula": "CaGa2As2", "space_group": "P6_3/mmc", "property": "band gap", "method": {"name": "HSE06, without phonons or spin–orbit coupling, but for the values that name the coupling", "program": "dft"}, "structure": {"cell": {"a": 3.975, "c": 16.729}, "sites": [["Ca", "2a", 0, 0, 0], ["Ga", "4f", "1/3", "2/3", 0.1769], ["As", "4f", "1/3", "2/3", 0.6153]], "relaxed_in": "r²SCAN", "starting_structure": "a guess, made by putting other elements into another crystal's structure, and relaxing or resizing it with learned potentials"}, "values": {"band_gap_eV": 0.48, "gap_type": "indirect", "valence_top_at": "Γ", "conduction_bottom_at": "M", "least_direct_gap_eV": 0.67, "least_direct_gap_at": "Γ", "band_gap_with_spin_orbit_eV": 0.46}, "ground_state": {"method": "r²SCAN", "program": "dft", "energy_above_hull_meV_per_atom": 0, "band_gap_eV": 0.27, "magnetic_order": "none"}, "notes_on_the_results": {"notes": ["The gap with spin–orbit coupling is HSE06's, less the 0.02 eV that the coupling takes from the gap in r²SCAN on this structure."], "on_the_method": {"known_error": "In our tests on 27 semiconductors to which it gave under 1 eV, HSE06 missed the measured gap by 0.2 eV on average."}}, "run_times": {"this_property": ["HSE06 single point with band energies, 2 runs (10 atoms, 98 k-points): 40 s (bands at 3 k-points) and 41 s (bands at 2 k-points) on 16 vCPUs (AMD EPYC).", "r²SCAN+SOC single point with band energies (10 atoms, 98 k-points, with a search for the band edges over many further k-points): 13 s on 16 vCPUs (AMD EPYC).", "Together these used 25 vCPU-minutes.", "Of these, the runs added for a study of the band edges with spin–orbit coupling (methods run: r²SCAN+SOC) used 3.5 vCPU-minutes.", "A calculation may also rest on runs that weren't added for it."]}}